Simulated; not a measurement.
{"subject": "Diffusion of Cu in place of Ti, with one Ti vacancy, along the Σ3 (111)[1-10] symmetric tilt boundary of TiN (rock salt)", "series": ["Vacancies, alone or with a guest, diffusing along the Σ3 (111)[1-10] symmetric tilt boundary of TiN (rock salt), in which the moving element changes", "Diffusion of Cu in place of Ti, with one Ti vacancy, along grain boundaries of TiN (rock salt), in which the boundary changes"], "method": "Plane-wave PAW r²SCAN, at a cutoff of 510 eV, with no spin–orbit coupling, zero-point energy, tunnelling or entropy. The periodic cell has 180 sites and one defect, 9.0 Å from its images. Its size is fixed, as are the atoms at its second boundary, 12.3 Å away. The perfect crystal's cell has 128 sites, and meshes that are about as dense. The perfect crystal's lowest form was also relaxed in r²SCAN in a cell of 432 sites. That changes its lowest energy by -0.10 eV in r²SCAN, and the segregation energies count from there. PBEsol and RPBE take r²SCAN's change. The perfect crystal's barriers are still the smaller cell's. A learned potential proposed the defect's forms and the hops between them, some of several atoms at once, within about 4.5 Å of the boundary. An optimiser of ours then relaxed on r²SCAN's forces the forms that might be lowest, and the forms and saddles of the lowest routes, aiming at 0.03 eV/Å, on 6 k-points and with a Gaussian smearing of 0.25 eV. Those runs had no spin. Hops in which atoms pass from site to site in a ring round the cell were left out. Each relaxed hop was traced from end to end, in steps that move no atom by more than about 1 Å, so a short one may have no points but its ends and its top. No frequencies were calculated. Each energy is a single point on 34 k-points, with a search for lower electronic states, extrapolated from a smearing of 0.15 eV. There the program solves a few k-points and interpolates to the rest, and the search's trials take a coarser mesh. The other methods are such single points on r²SCAN's deciding structures, on 34 k-points, scaled to their own volume of TiN: PBEsol (480 eV, lengths × 0.9931) and RPBE (480 eV, lengths × 1.01). Lengths, charges and moments are r²SCAN's. A route is a chain of hops that carries Cu on without end, at least partly along the named direction, and its migration barrier is its highest point over that defect's lowest form. A guest and its vacancy or extra atom travel together, within about half the cell's width, so routes on which they part are left out. Of the host's atoms only Ti was sent from site to site, so forms and routes with antisites weren't sought, though any that turned up count. They could raise or lower the barrier. Each migration barrier counts from the lowest state in its own cell, so where the boundary binds the mover it can have a higher one than the crystal and still carry more.", "known_errors": "In random cases without a gap, a second search, twice as hard and on another potential, changed the easiest direction's value by 0.03 eV on average (2% of the mean value), and by over 0.1 eV in 4 of 32, and the other direction's by 0.02 eV on average (1% of the mean value), and by over 0.1 eV in 3 of 32. In tests, mostly of metals' grain boundaries, a new search in a cell of about twice the area changed the easiest direction's value by 0.15 eV on average (8% of the mean value), and by over 0.1 eV in 7 of 12, and the other direction's by 0.13 eV on average (6% of the mean value), and by over 0.1 eV in 3 of 11. One ordered boundary or interface at 0 K isn't a real one, which is more disordered and has many routes. ", "lab_check": "Too few measurements could be compared to pass or fail our migration barriers in conducting compounds. The mean error of r²SCAN was 1.56 eV for 3 loosely measured activation energies of guests in films of TiN (205% of their size, with all of ours too high). Such measurements disagree widely, and a film may have open gaps between its grains.", "clean_boundary": {"method": "r²SCAN", "crystal": "rock salt", "sigma": 3, "disorientation_deg": 60.0, "energy_J_m2": 0.437, "excess_volume_A": 0.09, "roomiest_hole_radius_A": 1.84, "roomiest_hole_radius_in_the_bulk_A": 1.83, "repeat_in_coincidence_cells": 1, "found_by": "A search of 1,149 trials on interatomic potentials, ranked by the learned PET-MAD, varied the grains' slide, the boundary's number of atoms and its repeat, at the crystal's composition. r²SCAN relaxed the lowest candidates, and this is the lowest of those that ended soundly, or the simplest that ties with it."}, "in_the_perfect_crystal": [{"defect": "Cu in place of Ti, with one Ti vacancy", "searched": {"PET-MAD": {"starts": 20, "forms": 4, "paths": 11}, "r²SCAN": {"forms": 4, "paths": 2}}, "forms": [{"form": "A", "Cu": {"neighbours_A": {"N": [2.11, 2.13, 2.17, 2.18, 2.25, 2.27]}, "next_atom_beyond_those_A": 2.9, "Voronoi_volume_A3": 10.3, "from_the_nearest_Ti_site_A": 0.1, "Bader_charge_e": 0.77}, "emptiest_Ti_site_before_it_was_emptied": {"neighbours_A": {"N": [2.12, 2.12, 2.12, 2.12, 2.12, 2.12]}, "next_atom_beyond_those_A": 2.99, "Voronoi_volume_A3": 9.5}, "nearest_atom_to_that_site_now_A": 2.18, "Cu_to_that_A": 5.88, "over_the_lowest_form_eV": {"r²SCAN": 0.0}}, {"form": "B", "Cu": {"neighbours_A": {"N": [2.11, 2.14, 2.18, 2.19, 2.23, 2.26]}, "next_atom_beyond_those_A": 2.91, "Voronoi_volume_A3": 10.3, "from_the_nearest_Ti_site_A": 0.09, "Bader_charge_e": 0.77}, "emptiest_Ti_site_before_it_was_emptied": {"neighbours_A": {"N": [2.12, 2.12, 2.12, 2.12, 2.12, 2.12]}, "next_atom_beyond_those_A": 2.99, "Voronoi_volume_A3": 9.5}, "nearest_atom_to_that_site_now_A": 2.18, "Cu_to_that_A": 5.11, "over_the_lowest_form_eV": {"r²SCAN": 0.0}}, {"form": "C", "Cu": {"neighbours_A": {"N": [1.91, 1.91, 2.23, 2.23]}, "next_atom_beyond_those_A": 2.64, "Voronoi_volume_A3": 10.6, "from_the_nearest_Ti_site_A": 0.59, "Bader_charge_e": 0.75}, "emptiest_Ti_site_before_it_was_emptied": {"neighbours_A": {"N": [2.12, 2.12, 2.12, 2.12, 2.12, 2.12]}, "next_atom_beyond_those_A": 2.99, "Voronoi_volume_A3": 9.5}, "nearest_atom_to_that_site_now_A": 2.17, "Cu_to_that_A": 2.4, "over_the_lowest_form_eV": {"r²SCAN": 0.03}}], "main_hops": [{"hop": 1, "between_forms": ["C", "C"], "atoms_that_move_A": [["Cu", 1.81]], "Cu_at_the_top": {"neighbours_A": {"N": [1.77, 1.77]}, "next_atom_beyond_those_A": 2.58, "Voronoi_volume_A3": 11.4, "Bader_charge_e": 0.62}, "top_over_its_two_ends_eV": {"r²SCAN": [0.23, 0.23]}, "top_over_the_lowest_form_eV": {"r²SCAN": 0.25}}, {"hop": 2, "between_forms": ["C", "C"], "atoms_that_move_A": [["Ti", 2.86]], "Ti_at_the_top": {"neighbours_A": {"N": [1.84, 1.9, 1.97, 2.19]}, "next_atom_beyond_those_A": 2.47, "Voronoi_volume_A3": 10.7, "Bader_charge_e": 1.91}, "top_over_its_two_ends_eV": {"r²SCAN": [2.88, 2.88]}, "top_over_the_lowest_form_eV": {"r²SCAN": 2.91}}], "lowest_route_in_any_direction": {"hops_in_a_repeat": 4, "repeat_A": 3.0, "highest_hop": 2, "migration_barrier_eV": {"r²SCAN": 2.91, "PBEsol": 3.0, "RPBE": 2.62}}}], "at_the_boundary": [{"defect": "Cu in place of Ti, with one Ti vacancy", "searched": {"PET-MAD": {"starts": 46, "forms": 22, "paths": 225}, "r²SCAN": {"forms": 15, "paths": 3, "further_tops_looked_at": 28}}, "forms": [{"form": "A", "Cu": {"height_A": 2.36, "neighbours_A": {"N": [2.1, 2.1, 2.1, 2.26, 2.27, 2.27]}, "next_atom_beyond_those_A": 2.93, "Voronoi_volume_A3": 10.3, "from_the_nearest_Ti_site_A": 0.12, "Bader_charge_e": 0.78}, "emptiest_Ti_site_before_it_was_emptied": {"height_A": 2.48, "neighbours_A": {"N": [2.1, 2.1, 2.1, 2.12, 2.12, 2.12]}, "next_atom_beyond_those_A": 2.99, "Voronoi_volume_A3": 9.3}, "nearest_atom_to_that_site_now_A": 2.15, "Cu_to_that_A": 4.84, "over_the_lowest_form_eV": {"r²SCAN": 0.0}}, {"form": "B", "Cu": {"height_A": 2.42, "neighbours_A": {"N": [2.1, 2.12, 2.15, 2.19, 2.24, 2.26]}, "next_atom_beyond_those_A": 2.91, "Voronoi_volume_A3": 10.2, "from_the_nearest_Ti_site_A": 0.07, "Bader_charge_e": 0.79}, "emptiest_Ti_site_before_it_was_emptied": {"height_A": 2.48, "neighbours_A": {"N": [2.1, 2.1, 2.1, 2.12, 2.12, 2.12]}, "next_atom_beyond_those_A": 2.99, "Voronoi_volume_A3": 9.3}, "nearest_atom_to_that_site_now_A": 2.15, "Cu_to_that_A": 5.72, "over_the_lowest_form_eV": {"r²SCAN": 0.02}}, {"form": "C", "Cu": {"height_A": 0.51, "neighbours_A": {"N": [1.95, 1.95, 2.15]}, "next_atom_beyond_those_A": 2.5, "Voronoi_volume_A3": 11.4, "from_the_nearest_Ti_site_A": 0.55, "Bader_charge_e": 0.68}, "emptiest_Ti_site_before_it_was_emptied": {"height_A": 2.48, "neighbours_A": {"N": [2.1, 2.1, 2.1, 2.12, 2.12, 2.12]}, "next_atom_beyond_those_A": 2.99, "Voronoi_volume_A3": 9.3}, "nearest_atom_to_that_site_now_A": 2.15, "Cu_to_that_A": 2.49, "over_the_lowest_form_eV": {"r²SCAN": 0.11}}, {"form": "D", "Cu": {"height_A": 1.82, "neighbours_A": {"N": [1.88, 1.88]}, "next_atom_beyond_those_A": 2.14, "Voronoi_volume_A3": 11.1, "from_the_nearest_Ti_site_A": 0.74, "Bader_charge_e": 0.7}, "emptiest_Ti_site_before_it_was_emptied": {"height_A": 0.0, "neighbours_A": {"N": [2.16, 2.16, 2.16, 2.16, 2.16, 2.16]}, "next_atom_beyond_those_A": 2.99, "Voronoi_volume_A3": 10.3}, "nearest_atom_to_that_site_now_A": 2.24, "Cu_to_that_A": 2.29, "over_the_lowest_form_eV": {"r²SCAN": 0.29}}, {"form": "E", "Cu": {"height_A": 2.76, "neighbours_A": {"N": [2.03, 2.08, 2.08, 2.26, 2.26, 2.43]}, "next_atom_beyond_those_A": 2.65, "Voronoi_volume_A3": 10.0, "from_the_nearest_Ti_site_A": 0.29, "Bader_charge_e": 0.73, "moment_muB": 0.0}, "emptiest_Ti_site_before_it_was_emptied": {"height_A": 0.0, "neighbours_A": {"N": [2.16, 2.16, 2.16, 2.16, 2.16, 2.16]}, "next_atom_beyond_those_A": 2.99, "Voronoi_volume_A3": 10.3}, "nearest_atom_to_that_site_now_A": 1.55, "Cu_to_that_A": 3.27, "host_atoms_well_off_their_sites": 1, "over_the_lowest_form_eV": {"r²SCAN": 3.01}}], "main_hops": [{"hop": 1, "between_forms": ["E", "D"], "atoms_that_move_A": [["Ti", 1.57], ["Cu", 1.01]], "Cu_at_the_top": {"height_A": 2.76, "neighbours_A": {"N": [2.03, 2.08, 2.08, 2.26, 2.26, 2.43]}, "next_atom_beyond_those_A": 2.65, "Voronoi_volume_A3": 10.0, "Bader_charge_e": 0.73, "moment_muB": 0.0}, "top": "Its higher end, as no barrier was found between the two.", "top_over_its_two_ends_eV": {"r²SCAN": [0.0, 2.72]}, "top_over_the_lowest_form_eV": {"r²SCAN": 3.01}}], "lowest_route_along_[1-10]": {"hops_in_a_repeat": 5, "repeat_A": {"[1-10]": 2.99, "[11-2]": 0.0}, "highest_hop": 1, "migration_barrier_eV": {"r²SCAN": 3.01, "PBEsol": 3.12, "RPBE": 2.8}}, "lowest_route_along_[11-2]": {"hops_in_a_repeat": 5, "repeat_A": {"[1-10]": 1.5, "[11-2]": 2.59}, "highest_hop": 1, "migration_barrier_eV": {"r²SCAN": 3.01, "PBEsol": 3.12, "RPBE": 2.8}}}], "result": {"in the perfect crystal": {"migration_barrier_eV": {"r²SCAN": 2.91, "PBEsol": 3.0, "RPBE": 2.62}}, "along [1-10]": {"migration_barrier_eV": {"r²SCAN": 3.01, "PBEsol": 3.12, "RPBE": 2.8}}, "along [11-2]": {"migration_barrier_eV": {"r²SCAN": 3.01, "PBEsol": 3.12, "RPBE": 2.8}}, "segregation_energy_eV_negative_if_bound": {"r²SCAN": 0.19, "PBEsol": 0.12, "RPBE": 0.15}, "easiest_top_over_the_lowest_state_in_the_perfect_crystal_eV": {"r²SCAN": 3.2, "PBEsol": 3.24, "RPBE": 2.95}, "easiest_direction_less_the_perfect_crystal_eV": {"r²SCAN": 0.1, "PBEsol": 0.12, "RPBE": 0.18}, "agreement": "The methods agree on the sign. In r²SCAN, PBEsol and RPBE the migration barrier is higher along the boundary. They span 0.08 eV, or 44% of the largest.", "with_the_segregation_energy_counted": {"about": "That difference plus the segregation energy is the change in the activation energy of the flux that this defect carries, while it's dilute and in equilibrium with the perfect crystal. A strongly bound one soon fills its sites, and then gains less. Another defect may carry more.", "easiest_direction_less_the_perfect_crystal_eV": {"r²SCAN": 0.29, "PBEsol": 0.24, "RPBE": 0.33}, "agreement": "The methods agree on the sign. In r²SCAN, PBEsol and RPBE that flux has a higher activation energy along the boundary. They span 0.09 eV, or 27% of the largest."}, "log10_rates": {"about": "The common logarithm of (kT/h) exp(−E/kT), per second, with that migration barrier as E. The prefactor is assumed, and entropies and correlation are left out, so it may be off by a few powers of ten. It's for a defect that is already there.", "at_100_C": {"easiest direction": {"r²SCAN": -27.8, "PBEsol": -29.2, "RPBE": -24.9, "spread": 4.3}, "perfect crystal": {"r²SCAN": -26.4, "PBEsol": -27.6, "RPBE": -22.5, "spread": 5.1}}, "at_400_C": {"easiest direction": {"r²SCAN": -9.4, "PBEsol": -10.2, "RPBE": -7.8, "spread": 2.4}, "perfect crystal": {"r²SCAN": -8.6, "PBEsol": -9.3, "RPBE": -6.5, "spread": 2.8}}}}, "structures": {"of": "Cu in place of Ti, with one Ti vacancy, at the boundary, relaxed in r²SCAN", "cell_A": [[8.9778, 0.0, 0.0], [4.4889, 7.775, 0.0], [0.0, 0.0, 24.6156]], "boundary_at_z_A": 12.31, "symbols": "N N N N N N N N N N N N N N N N N N Ti Ti Ti Ti Ti Ti Ti Ti Ti N N N N N N N N N N N N N N N N N N N N N N N N N N N N N N N N N N N N N N N N N N N N N N N N N N N N N N N N N N N N N N N N N N N N N N N N Ti Ti Ti Ti Ti Ti Ti Ti Ti Ti Ti Ti Ti Ti Ti Ti Ti Ti Ti Ti Ti Ti Ti Ti Ti Ti Ti Ti Ti Ti Ti Ti Ti Ti Ti Ti Ti Ti Ti Ti Ti Ti Ti Ti Ti Ti Ti Ti Ti Ti Ti Ti Ti Ti Ti Ti Ti Ti Ti Ti Ti Ti Ti Ti Ti Ti Ti Ti Ti Ti Ti Ti Ti Ti Ti Ti Ti Ti Ti Cu", "lowest_form_A": [[0.75, 0.43, 1.29], [0.75, 0.43, 23.32], [2.24, 3.02, 1.29], [2.24, 3.02, 23.32], [3.74, 5.62, 1.29], [3.74, 5.62, 23.32], [3.74, 0.43, 1.29], [3.74, 0.43, 23.32], [5.24, 3.02, 1.29], [5.24, 3.02, 23.32], [6.73, 5.62, 1.29], [6.73, 5.62, 23.32], [6.73, 0.43, 1.29], [6.73, 0.43, 23.32], [8.23, 3.02, 1.29], [8.23, 3.02, 23.32], [9.73, 5.62, 1.29], [9.73, 5.62, 23.32], [3.74, 2.16, 0.0], [5.24, 4.75, 0.0], [6.73, 7.34, 0.0], [6.73, 2.16, 0.0], [8.23, 4.75, 0.0], [9.73, 7.34, 0.0], [9.73, 2.16, 0.0], [11.22, 4.75, 0.0], [12.72, 7.34, 0.0], [3.74, 2.16, 3.71], [2.24, 1.3, 6.17], [0.69, 0.4, 8.56], [3.79, 2.19, 11.05], [3.79, 2.19, 13.58], [0.69, 0.4, 16.06], [2.24, 1.3, 18.44], [3.74, 2.16, 20.91], [5.24, 4.75, 3.7], [3.74, 3.88, 6.16], [2.24, 3.09, 8.56], [5.23, 4.76, 11.02], [5.23, 4.76, 13.62], [2.24, 3.09, 16.06], [3.74, 3.88, 18.45], [5.24, 4.75, 20.91], [6.73, 7.34, 3.71], [5.24, 6.48, 6.16], [3.74, 5.62, 8.61], [6.73, 7.28, 11.05], [6.73, 7.29, 13.58], [3.74, 5.62, 16.02], [5.25, 6.48, 18.45], [6.73, 7.35, 20.91], [6.73, 2.16, 3.7], [5.24, 1.3, 6.16], [3.8, 0.4, 8.56], [6.73, 2.15, 11.01], [6.73, 2.15, 13.62], [3.8, 0.4, 16.06], [5.23, 1.3, 18.45], [6.73, 2.16, 20.91], [8.23, 4.75, 3.7], [6.73, 3.89, 6.17], [5.23, 3.02, 8.62], [8.24, 4.76, 11.02], [8.24, 4.76, 13.62], [5.23, 3.02, 16.0], [6.73, 3.89, 18.44], [8.23, 4.75, 20.91], [9.72, 7.34, 3.7], [8.22, 6.48, 6.16], [6.73, 5.62, 8.62], [9.72, 7.35, 11.02], [9.72, 7.35, 13.61], [6.73, 5.62, 16.0], [8.22, 6.48, 18.45], [9.72, 7.35, 20.92], [9.73, 2.16, 3.71], [8.23, 1.3, 6.16], [6.73, 0.43, 8.61], [9.68, 2.19, 11.05], [9.68, 2.19, 13.58], [6.73, 0.43, 16.02], [8.24, 1.3, 18.45], [9.73, 2.16, 20.91], [11.22, 4.75, 3.7], [9.72, 3.88, 6.16], [8.23, 3.02, 8.62], [11.22, 4.74, 11.02], [11.22, 4.74, 13.61], [8.23, 3.02, 16.0], [9.72, 3.88, 18.45], [11.22, 4.75, 20.92], [12.72, 7.34, 3.7], [11.22, 6.48, 6.13], [9.73, 5.62, 8.61], [12.73, 7.35, 11.02], [12.73, 7.35, 13.61], [9.73, 5.62, 16.02], [11.22, 6.48, 18.49], [12.72, 7.35, 20.92], [2.24, 1.3, 2.48], [0.75, 0.43, 4.95], [3.72, 2.15, 7.4], [0.78, 0.45, 12.35], [3.7, 2.14, 17.18], [0.75, 0.43, 19.66], [2.24, 1.3, 22.14], [3.74, 3.89, 2.48], [2.24, 3.02, 4.95], [5.23, 4.76, 7.37], [3.72, 3.85, 9.86], [2.24, 2.99, 12.35], [3.71, 3.82, 14.76], [5.23, 4.76, 17.25], [2.25, 3.02, 19.66], [3.74, 3.89, 22.13], [5.24, 6.48, 2.48], [3.73, 5.62, 4.94], [6.73, 7.36, 7.4], [5.26, 6.51, 9.86], [3.73, 5.62, 12.32], [5.28, 6.55, 14.77], [6.73, 7.39, 17.18], [3.73, 5.62, 19.68], [5.24, 6.48, 22.13], [5.24, 1.3, 2.48], [3.74, 0.43, 4.95], [6.73, 2.15, 7.37], [5.2, 1.3, 9.86], [3.71, 0.45, 12.35], [5.16, 1.3, 14.77], [6.73, 2.15, 17.25], [3.74, 0.43, 19.66], [5.24, 1.3, 22.13], [6.73, 3.89, 2.48], [5.24, 3.02, 4.95], [8.24, 4.76, 7.37], [6.73, 3.89, 9.84], [5.28, 3.05, 12.31], [6.73, 3.89, 14.77], [8.24, 4.76, 17.25], [5.24, 3.03, 19.66], [6.73, 3.89, 22.14], [8.23, 6.48, 2.48], [6.73, 5.61, 4.95], [9.75, 7.33, 7.34], [8.21, 6.51, 9.86], [6.73, 5.56, 12.31], [8.19, 6.54, 14.76], [9.75, 7.33, 17.29], [6.73, 5.61, 19.66], [8.23, 6.48, 22.13], [8.23, 1.3, 2.48], [6.73, 0.43, 4.94], [9.74, 2.15, 7.4], [8.27, 1.3, 9.86], [6.73, 0.42, 12.32], [8.31, 1.3, 14.76], [9.76, 2.14, 17.18], [6.73, 0.42, 19.68], [8.23, 1.3, 22.13], [9.72, 3.89, 2.48], [8.23, 3.02, 4.95], [11.22, 4.78, 7.34], [9.75, 3.85, 9.86], [8.18, 3.05, 12.31], [9.76, 3.82, 14.77], [11.22, 4.78, 17.29], [8.22, 3.03, 19.66], [9.72, 3.89, 22.13], [11.22, 6.48, 2.47], [9.73, 5.62, 4.94], [12.69, 7.33, 7.34], [11.22, 6.48, 9.81], [9.74, 5.62, 12.32], [11.22, 6.48, 14.82], [12.69, 7.33, 17.29], [9.74, 5.62, 19.68], [11.22, 6.48, 22.14], [2.25, 1.29, 9.95]], "top_of_the_easiest_route_A": [[0.75, 0.43, 1.29], [0.75, 0.43, 23.32], [2.24, 3.02, 1.29], [2.24, 3.02, 23.32], [3.74, 5.62, 1.29], [3.74, 5.62, 23.32], [3.74, 0.43, 1.29], [3.74, 0.43, 23.32], [5.24, 3.02, 1.29], [5.24, 3.02, 23.32], [6.73, 5.62, 1.29], [6.73, 5.62, 23.32], [6.73, 0.43, 1.29], [6.73, 0.43, 23.32], [8.23, 3.02, 1.29], [8.23, 3.02, 23.32], [9.73, 5.62, 1.29], [9.73, 5.62, 23.32], [3.74, 2.16, 0.0], [5.24, 4.75, 0.0], [6.73, 7.34, 0.0], [6.73, 2.16, 0.0], [8.23, 4.75, 0.0], [9.73, 7.34, 0.0], [9.73, 2.16, 0.0], [11.22, 4.75, 0.0], [12.72, 7.34, 0.0], [3.74, 2.15, 3.7], [2.24, 1.29, 6.17], [0.68, 0.38, 8.57], [3.69, 2.19, 11.06], [3.69, 2.2, 13.62], [0.74, 0.44, 16.02], [2.24, 1.3, 18.46], [3.74, 2.16, 20.91], [5.24, 4.74, 3.7], [3.75, 3.87, 6.15], [2.24, 3.11, 8.54], [5.22, 4.75, 11.02], [5.23, 4.78, 13.6], [2.24, 3.05, 16.03], [3.74, 3.89, 18.47], [5.24, 4.76, 20.91], [6.73, 7.34, 3.7], [5.24, 6.47, 6.15], [3.74, 5.6, 8.57], [6.73, 7.14, 10.94], [6.73, 7.32, 13.65], [3.75, 5.63, 16.05], [5.24, 6.49, 18.46], [6.73, 7.35, 20.91], [6.73, 2.16, 3.7], [5.24, 1.29, 6.16], [3.81, 0.38, 8.57], [6.73, 2.12, 11.04], [6.73, 2.15, 13.59], [3.75, 0.44, 16.01], [5.24, 1.31, 18.46], [6.73, 2.17, 20.91], [8.23, 4.75, 3.7], [6.73, 3.87, 6.16], [5.23, 3.0, 8.63], [8.24, 4.75, 11.02], [8.24, 4.78, 13.6], [5.23, 3.03, 16.01], [6.73, 3.9, 18.46], [8.23, 4.76, 20.91], [9.72, 7.34, 3.7], [8.22, 6.47, 6.15], [6.73, 5.59, 8.6], [9.78, 7.3, 10.97], [9.78, 7.33, 13.64], [6.73, 5.63, 16.01], [8.23, 6.49, 18.46], [9.73, 7.35, 20.92], [9.73, 2.15, 3.7], [8.23, 1.29, 6.16], [6.73, 0.43, 8.6], [9.77, 2.19, 11.06], [9.78, 2.2, 13.62], [6.73, 0.45, 16.01], [8.22, 1.31, 18.46], [9.73, 2.16, 20.91], [11.22, 4.74, 3.69], [9.72, 3.87, 6.15], [8.24, 3.0, 8.63], [11.22, 4.8, 11.0], [11.22, 4.82, 13.63], [8.23, 3.03, 16.01], [9.72, 3.89, 18.47], [11.22, 4.76, 20.92], [12.72, 7.34, 3.7], [11.22, 6.47, 6.12], [9.72, 5.6, 8.57], [12.67, 7.3, 10.97], [12.66, 7.33, 13.64], [9.72, 5.63, 16.05], [11.22, 6.49, 18.46], [12.72, 7.35, 20.92], [2.24, 1.29, 2.48], [0.76, 0.43, 4.94], [3.75, 2.14, 7.38], [2.24, 1.33, 14.85], [3.75, 2.17, 17.25], [0.75, 0.44, 19.67], [2.24, 1.3, 22.13], [3.74, 3.88, 2.48], [2.24, 3.01, 4.94], [5.23, 4.74, 7.37], [3.73, 3.84, 9.84], [2.24, 3.25, 12.32], [3.75, 3.91, 14.8], [5.23, 4.77, 17.26], [2.24, 3.04, 19.67], [3.74, 3.89, 22.13], [5.24, 6.48, 2.48], [3.74, 5.61, 4.93], [6.73, 7.33, 7.38], [5.21, 6.48, 9.83], [3.73, 5.69, 12.3], [5.21, 6.52, 14.76], [6.73, 7.34, 17.25], [3.74, 5.62, 19.68], [5.24, 6.48, 22.14], [5.24, 1.3, 2.48], [3.73, 0.43, 4.94], [6.73, 2.15, 7.4], [5.16, 1.27, 9.93], [2.24, 0.81, 12.14], [5.21, 1.29, 14.72], [6.73, 2.17, 17.24], [3.74, 0.44, 19.67], [5.24, 1.3, 22.13], [6.73, 3.89, 2.48], [5.24, 3.01, 4.94], [8.24, 4.74, 7.37], [6.73, 3.86, 9.84], [5.22, 3.04, 12.34], [6.73, 3.9, 14.82], [8.24, 4.77, 17.26], [5.24, 3.03, 19.68], [6.73, 3.89, 22.13], [8.23, 6.48, 2.48], [6.73, 5.6, 4.94], [9.75, 7.32, 7.32], [8.25, 6.48, 9.83], [6.73, 5.59, 12.33], [8.26, 6.52, 14.76], [9.71, 7.36, 17.25], [6.73, 5.62, 19.67], [8.23, 6.48, 22.14], [8.23, 1.3, 2.48], [6.73, 0.42, 4.95], [9.72, 2.14, 7.38], [8.31, 1.27, 9.93], [6.73, 0.36, 12.3], [8.26, 1.29, 14.72], [9.71, 2.17, 17.25], [6.73, 0.44, 19.68], [8.23, 1.3, 22.13], [9.72, 3.88, 2.48], [8.22, 3.01, 4.94], [11.22, 4.78, 7.32], [9.74, 3.85, 9.84], [8.25, 3.04, 12.34], [9.72, 3.92, 14.79], [11.22, 4.76, 17.26], [8.23, 3.03, 19.68], [9.73, 3.89, 22.13], [11.22, 6.48, 2.47], [9.73, 5.61, 4.93], [12.7, 7.33, 7.32], [11.22, 6.45, 9.76], [9.74, 5.69, 12.3], [11.22, 6.47, 14.85], [12.73, 7.36, 17.25], [9.72, 5.62, 19.68], [11.22, 6.48, 22.13], [2.25, 1.35, 9.55]]}, "run_times": ["search for forms and paths on the learned potential PET-MAD (179 atoms): 2,477 s on 16 vCPUs (AMD EPYC).", "r²SCAN relaxations of forms, paths and saddles in the DFT code, 9 runs (179 atoms): 12 to 175 s each on one H100.", "force constants on the learned potential PET-MAD, from which DFT's optimiser starts, 7 runs (179 atoms): 47 to 162 s each on 8 vCPUs (AMD EPYC, Intel Xeon).", "search for forms and paths on the learned potential PET-MAD, 9 runs (127 to 179 atoms): 2 to 4,257 s each on 8 vCPUs (AMD EPYC, Intel Xeon).", "r²SCAN single point, with a search for lower electronic states, in the DFT code, 8 runs (127 to 432 atoms): 41 to 154 s each on one H100.", "PBEsol stresses of the perfect crystal, for its lattice, in the DFT code (2 atoms): 5 s on 16 vCPUs (AMD EPYC).", "PBEsol single point, with a search for lower electronic states, in the DFT code, 3 runs (179 atoms): 28 to 43 s each on one H100.", "RPBE stresses of the perfect crystal, for its lattice, in the DFT code (2 atoms): 5 s on 16 vCPUs (AMD EPYC).", "RPBE single point, with a search for lower electronic states, in the DFT code, 4 runs (127 to 179 atoms): 26 to 41 s each on one H100.", "r²SCAN single point, with a search for lower electronic states, in the DFT code, 2 runs (128 to 180 atoms): 316 to 654 s each on 16 vCPUs (AMD EPYC).", "PBEsol single point, with a search for lower electronic states, in the DFT code, 2 runs (128 to 180 atoms): 151 to 348 s each on 16 vCPUs (AMD EPYC).", "RPBE single point, with a search for lower electronic states, in the DFT code, 2 runs (128 to 180 atoms): 141 to 411 s each on 16 vCPUs (AMD EPYC).", "r²SCAN relaxations of forms, paths and saddles in the DFT code, 4 runs (127 atoms): 326 to 825 s each on 8 vCPUs (AMD EPYC).", "r²SCAN single point, with a search for lower electronic states, in the DFT code, 5 runs (127 atoms): 30 to 36 s each on one H200.", "PBEsol single point, with a search for lower electronic states, in the DFT code, 3 runs (127 atoms): 23 to 25 s each on one H200.", "RPBE single point, with a search for lower electronic states, in the DFT code, 2 runs (127 atoms): 23 to 25 s each on one H200.", "r²SCAN relaxation (127 atoms): 120 s on 8 vCPUs (AMD EPYC).", "r²SCAN relaxation (431 atoms): 25 s on one H100."]}